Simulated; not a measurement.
{"formula": "MgPd4Ga3", "space_group": "R3", "property": "plasma frequency and Fermi velocity", "method": {"name": "r²SCAN", "program": "The DFT code and BoltzTraP2 26.3.1", "known_error": "In our tests on 28 metals, its plasma frequencies missed the measured ones by 13% in the median and were mostly too high, most of all in the magnets Fe and FeSn, at 1.7 and 2.6 times the measured."}, "notes": ["BoltzTraP2 interpolated the bands from 342 irreducible k-points. The sums over the Fermi surface are at 300 K, without spin–orbit coupling. The plasma frequency is Drude's, unscreened. All electrons are taken to have one mean free path λ, which isn't calculated. Correlations that make electrons heavier are left out."], "caution": "The crystal's structure or ground state is in some doubt; see the notes after the results.", "values": {"plasma_frequency_eV": 5.35, "rms_fermi_velocity_1e5_m_per_s": 6.35, "resistivity_times_mean_free_path_1e-16_ohm_m2": 11.4, "lowest_plasma_frequency_eV": 5.09, "highest_plasma_frequency_eV": 5.48, "resistivity_times_mean_free_path_along_best_axis_1e-16_ohm_m2": 10.9, "resistivity_times_mean_free_path_along_worst_axis_1e-16_ohm_m2": 12.7}, "structure": {"cell": {"a": 6.909, "c": 8.71}, "sites": [["Mg", "3a", 0, 0, 0], ["Pd", "3a", 0, 0, 0.3054], ["Pd", "9b", 0.0225, 0.7608, 0.7677], ["Ga", "9b", 0.0985, 0.39, 0.2079]], "relaxed_in": "r²SCAN", "starting_structure": "a guess, made by putting other elements into another crystal's structure, and relaxing or resizing it with learned potentials"}, "ground_state": {"method": "r²SCAN", "program": "dft", "energy_above_hull_meV_per_atom": 13, "magnetic_order": "none"}, "notes_on_the_results": {"notes": ["The plasma frequency is 5.48 eV in the ab plane and 5.09 along c, with a root mean square of 5.35. On their own k-mesh, these sums have 0.41 states per eV and atom at the Fermi level.", "The resistivity times λ is 10.9 × 10⁻¹⁶ Ω m² in the ab plane and 12.7 along c, with a harmonic mean of 11.4.", "The remaining notes are on the crystal's structure and ground state.", "Learned potentials relaxed some other structures of this formula and put them higher, and DFT didn't calculate them, so one may still be lower."]}, "run_times": {"this_property": ["r²SCAN single point with band energies (8 atoms, 432 k-points, bands at 120 k-points): 33 s on 4 vCPUs (AMD EPYC).", "r²SCAN single point with band energies, 2 runs (8 atoms, 432 k-points): 18 s (bands at 342 k-points) and 18 s (bands at 320 k-points) on 16 vCPUs (AMD EPYC).", "BoltzTraP2, band interpolation and Boltzmann transport, 2 runs (8 atoms, 4 bands): 6 s (120 irreducible k-points) and 6 s (342 irreducible k-points) on 4 vCPUs (AMD EPYC).", "Together these used 13 vCPU-minutes."]}}